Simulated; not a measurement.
{"property": "nucleation of a metal on a surface: a small cluster, flat against heaped", "metal": "Bi", "atoms": 6, "substrate": "bare β-Mo₂N(001)", "series": ["Bi clusters on bare β-Mo₂N(001), by the number of atoms", "Clusters of 6 atoms on bare β-Mo₂N(001), by the metal", "Clusters of 6 Bi atoms, by the substrate"], "slab": "The slab was cut from the bulk crystal, with 4 atomic layers. The lowest 2 are held at the bulk's places. Its cell has 96 atoms. In r²SCAN+rVV10 this slab is slightly lower with weak magnetic moments, which may be an artefact of the functional.", "method": "Plane-wave PAW DFT, with a dipole correction, a 3×3 k-mesh and 0.15 eV of Gaussian smearing, from which the energies are extrapolated to none. PBEsol (cutoff 510 eV) chose the structures. r²SCAN+rVV10 (510 eV) and RPBE (510 eV) relaxed those again wherever they give a value, with no wider search. All are on r²SCAN+rVV10's lattice. In the DFT code each final energy had a search for lower electronic states with collinear spins, which doesn't try every magnetic order. There is no spin–orbit, zero-point or thermal term, and no vibrations were calculated. The free atom is in each method's lowest state, which needn't be the real atom's.", "search": "The learned potentials PET-MAD-S v1.6.0 and PET-OMat-S v1.0.0 (with D3) and a third one relaxed 490 random, grown and altered starts, and any that split or came within 4.3 Å of its periodic image was dropped. PBEsol at 450 eV on a 2×2 k-mesh shifted off Γ began to relax 16 of their low structures, and went on with 5, of which 2 had the full settings. A potential also chose some of the relaxations' steps, but every structure here ends on DFT's own forces (at most 0.06 eV/Å, or 0.08 in the other relaxed methods).", "definitions": "A cluster is heaped if an atom sits on top of others, or stands over 1.2 Å above one and clearly further from the slab, so an upright one counts. Any other is called flat, and can be tilted, puckered or even three-dimensional. Either may be a saddle. One under which a bond of the slab has parted counts apart, as reacted. Reactions, alloying and defects weren't searched for. But for their difference, the energies are of the lower of flat and heaped, and a positive binding is a gain.", "known_errors": "This method missed our own marks against measurements. In r²SCAN+rVV10, dimers' binding on metals had a median error of 47% (0.09 eV; always guessing the measured median gives 34%), too strong in 6 of 14, with the right sign in 10 of 11 changes over 0.1 eV. Lone atoms' binding, nearly all on metals, had a median error of 26% (0.53 eV; always guessing the measured median gives 15%), too strong in 21 of 26, with the right sign in 48 of 62 changes over 0.1 eV. Whether the flat cluster of six is the lower gave the observed wetting in 50 of 59 pairs, and wrongly said 'wets' in 9 and 'does not wet' in 0, while guessing that metals alone are wetted gets 50. No nitride, silica or passivated face was among these. A search of twice the effort from another seed, on 25 random pairs of this sort, ended over 0.1 eV lower for 8 of 129 structures and as much higher for 1 (by at most 1.2 eV, or 11% of that one's binding against free atoms). It found 6 forms that the first hadn't, and missed 3. With a denser mesh (and a metal one layer thicker) or a wider sheet, the binding per atom of 12 clusters of four against free atoms moved by at most 0.09 eV (2%). Heaped less flat moved by at most 0.11 eV (10% of its mean size), but for one case whose new search missed the lowest heap, by 2.0 eV.", "doubts": ["Some of these results are doubtful; see the notes after them."], "energies_eV": {"heaped less flat, for the whole cluster (positive if flat is lower)": {"PBEsol": 2.01, "r²SCAN+rVV10": 2.02, "RPBE": 1.54}, "binding per atom, against lone adatoms": {"PBEsol": -0.37, "r²SCAN+rVV10": -0.4, "RPBE": -0.36}, "binding of the last atom, against a lone adatom": {"PBEsol": -0.36, "r²SCAN+rVV10": -0.33, "RPBE": -0.23}, "binding per atom, against free atoms": {"PBEsol": 4.11, "r²SCAN+rVV10": 3.78, "RPBE": 3.03}, "binding against two clusters, of 4 and 2 atoms": {"PBEsol": 0.74, "r²SCAN+rVV10": 0.74}, "binding against two clusters, of 3 and 3 atoms": {"PBEsol": 0.49, "r²SCAN+rVV10": 0.46, "RPBE": 0.31}}, "agreement_on_the_sign": {"heaped less flat, for the whole cluster (positive if flat is lower)": "all 3 methods agree", "binding per atom, against lone adatoms": "all 3 methods agree"}, "structures_in_PBEsol": {"surface_cell_ang": [[12.01, 0.0], [0.0, 12.01]], "flat": {"shape": "planar", "raised_atoms": 0, "distances_between_neighbours_ang": [2.98, 3.28, 3.29, 3.37, 3.37], "each_atom's_nearest_in_the_slab_ang": ["Mo 2.92, Mo 2.96, Mo 2.96, Mo 3.00", "Mo 2.99, Mo 3.00, N 3.03", "Mo 2.99, Mo 3.00, N 3.04", "Mo 2.91, Mo 2.93, Mo 2.96, Mo 3.04", "Mo 2.91, Mo 2.93, Mo 2.95, Mo 3.04", "Mo 2.92, Mo 2.96, Mo 2.96, Mo 3.00"], "heights_over_the_clean_slab's_highest_atom_but_H_ang": [1.81, 2.31, 2.31, 1.79, 1.79, 1.81], "largest_move_of_a_slab_atom_but_H_ang": 0.28, "bader_charge_e": -0.7, "atoms'_Hirshfeld_moments_muB": [0.0, 0.0, 0.0, 0.0, 0.0, 0.0], "moment_of_the_cell_muB": 0.0, "work_function_eV": 4.38, "binding_within_the_cluster_lifted_off_and_frozen_eV": 6.81, "binding_of_that_frozen_cluster_to_the_slab_eV": 17.83, "distance_to_its_periodic_image_ang": 6.0, "atoms_from_its_middle_ang": ["Bi -3.01 2.93 -0.16", "Bi -1.49 -0.03 0.34", "Bi 1.49 0.03 0.34", "Bi -2.98 -2.91 -0.18", "Bi 2.99 2.91 -0.18", "Bi 3.01 -2.93 -0.16"], "nearest_slab_atoms_ang": ["Mo 4.55 1.60 -2.25", "Mo -4.55 -1.60 -2.25", "Mo 1.44 -1.56 -2.21", "Mo -1.44 1.56 -2.21", "Mo 1.54 4.42 -2.23", "Mo -1.53 -4.42 -2.23", "Mo 1.54 1.44 -2.30", "Mo -1.54 -1.44 -2.30", "Mo -4.45 1.55 -2.34", "Mo 4.45 -1.55 -2.35", "Mo 4.47 -4.45 -2.25", "Mo -4.47 4.45 -2.25", "Mo 1.58 -4.47 -2.30", "Mo -1.57 4.47 -2.30", "N -3.07 0.02 -2.25", "N 3.07 -0.02 -2.25", "Mo 4.46 4.50 -2.31", "Mo -4.46 -4.50 -2.31"]}, "heaped": {"shape": "three-dimensional", "raised_atoms": 2, "distances_between_neighbours_ang": [2.88, 3.09, 3.09, 3.09, 3.09], "each_atom's_nearest_in_the_slab_ang": ["Mo 2.93, Mo 2.93, Mo 2.94, Mo 3.00", "Mo 4.27", "Mo 2.93, Mo 2.93, Mo 2.94, Mo 3.00", "Mo 2.93, Mo 2.93, Mo 2.94, Mo 3.00", "Mo 2.93, Mo 2.93, Mo 2.94, Mo 3.00", "Mo 4.27"], "heights_over_the_clean_slab's_highest_atom_but_H_ang": [1.79, 3.96, 1.79, 1.79, 1.79, 3.96], "largest_move_of_a_slab_atom_but_H_ang": 0.29, "bader_charge_e": -0.73, "atoms'_Hirshfeld_moments_muB": [0.0, 0.0, 0.0, 0.0, 0.0, 0.0], "moment_of_the_cell_muB": 0.0, "work_function_eV": 4.07, "binding_within_the_cluster_lifted_off_and_frozen_eV": 9.52, "binding_of_that_frozen_cluster_to_the_slab_eV": 13.11, "distance_to_its_periodic_image_ang": 6.1, "atoms_from_its_middle_ang": ["Bi -0.06 2.94 -0.72", "Bi 1.02 1.02 1.45", "Bi -2.94 0.06 -0.72", "Bi 0.06 -2.94 -0.72", "Bi 2.94 -0.06 -0.72", "Bi -1.02 -1.02 1.45"], "nearest_slab_atoms_ang": ["Mo 4.45 -1.48 -2.79", "Mo 1.48 -4.45 -2.79", "Mo -4.45 1.48 -2.79", "Mo -1.48 4.45 -2.79", "Mo -1.48 1.48 -2.83", "Mo 1.48 -1.48 -2.83", "Mo -1.60 -1.60 -2.75", "Mo 1.60 1.60 -2.75", "Mo 4.46 1.44 -2.82", "Mo 1.44 4.46 -2.82", "Mo -1.44 -4.46 -2.82", "Mo -4.46 -1.44 -2.82"]}}, "lone_adatom": {"binding_against_the_free_atom_eV": {"PBEsol": 4.47, "r²SCAN+rVV10": 4.18, "RPBE": 3.39}, "in_PBEsol": {"each_atom's_nearest_in_the_slab_ang": ["Mo 2.89, Mo 2.89, Mo 2.93, Mo 2.93"], "heights_over_the_clean_slab's_highest_atom_but_H_ang": [1.75], "largest_move_of_a_slab_atom_but_H_ang": 0.07, "bader_charge_e": -0.26, "atoms'_Hirshfeld_moments_muB": [0.0], "moment_of_the_cell_muB": 0.0, "work_function_eV": 4.11}}, "free_atom's_unpaired_electrons": {"PBEsol": 3.0, "r²SCAN+rVV10": 3.0, "RPBE": 3.0}, "clean_slab_in_PBEsol": {"work_function_eV": 3.91}, "other_runs": "Those of the lone adatom, the clean slab and the other references are in this pair's record of two atoms, and each smaller cluster's in its own.", "notes_on_the_results": {"doubts": ["With 6 Bi a learned potential gave a lower structure that came too near its periodic image, such as an endless chain, so a larger cell may hold a lower and longer shape.", "The clean slab is magnetic in r²SCAN+rVV10, which may be an artefact, and the energies there include whatever of that magnetism the metal quenches."]}, "run_times": ["relaxations with a learned potential, and not DFT, 5 runs (102 atoms): 1 to 35 s each on one shared H100.", "search for a cluster's structures on the learned potential PET-MAD-S v1.6.0 (102 atoms): 719 s on 8 vCPUs (AMD EPYC).", "search for a cluster's structures on the learned potential PET-OMat-S v1.0.0 (102 atoms): 454 s on 8 vCPUs (AMD EPYC).", "PBEsol points of a first look at a cluster, in the DFT code, 5 runs (102 atoms): 88 to 322 s each on 8 vCPUs (AMD EPYC, Intel Xeon).", "PBEsol points of a first look at a cluster (first steps chosen on PET-OMat-S v1.0.0, corrected to them), in the DFT code, 5 runs (102 atoms): 85 to 307 s each on 8 vCPUs (AMD EPYC, Intel Xeon).", "PBEsol points of a first look at a cluster (first steps chosen on PET-MAD-S v1.6.0, corrected to them), in the DFT code, 6 runs (102 atoms): 98 to 385 s each on 8 vCPUs (AMD EPYC, Intel Xeon).", "PBEsol points that relax a cluster (first steps chosen on PET-OMat-S v1.0.0, corrected to them), in the DFT code, 2 runs (102 atoms): 102 to 202 s each on 8 vCPUs (AMD EPYC).", "PBEsol points that relax a cluster (first steps chosen on PET-MAD-S v1.6.0, corrected to them), in the DFT code, 2 runs (102 atoms): 126 to 669 s each on 8 vCPUs (AMD EPYC).", "PBEsol points that relax a cluster, in the DFT code (102 atoms): 125 s on 8 vCPUs (AMD EPYC).", "PBEsol points that relax a cluster, with the search for lower states (first steps chosen on PET-OMat-S v1.0.0, corrected to them), in the DFT code (102 atoms): 339 s on 32 vCPUs (AMD EPYC).", "PBEsol points that relax a cluster, with the search for lower states (first steps chosen on PET-MAD-S v1.6.0, corrected to them), in the DFT code (102 atoms): 336 s on 32 vCPUs (AMD EPYC).", "r²SCAN+rVV10 points that relax a cluster, with the search for lower states (first steps chosen on PET-OMat-S v1.0.0, corrected to them), in the DFT code (102 atoms): 624 s on 32 vCPUs (AMD EPYC).", "RPBE points that relax a cluster, with the search for lower states (first steps chosen on PET-OMat-S v1.0.0, corrected to them), in the DFT code (102 atoms): 548 s on 32 vCPUs (Intel Xeon).", "PBEsol single points of a cluster lifted off its slab, with the search for lower states, in the DFT code, 2 runs (6 atoms): 52 to 68 s each on 8 vCPUs (AMD EPYC, AMD EPYC 9755).", "r²SCAN+rVV10 points that relax a cluster, with the search for lower states (first steps chosen on PET-MAD-S v1.6.0, corrected to them), in the DFT code (102 atoms): 894 s on 32 vCPUs (AMD EPYC).", "RPBE points that relax a cluster, with the search for lower states (first steps chosen on PET-MAD-S v1.6.0, corrected to them), in the DFT code (102 atoms): 593 s on 32 vCPUs (Intel Xeon)."]}